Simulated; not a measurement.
{"series": "Adsorption of OHx on zinc-blende ZnS(110), with one H₂S for each top Zn, a third of them split into SH and H", "what_changes": "the number of H", "about": "These values are gathered from the members' own records, and the series may have further members that aren't given here. A pair of members is compared in the methods that have both. The methods disagree on it if two put it in opposite orders, each by more than any stated margin, and it's otherwise too close to tell if one is within that margin. Signs are counted likewise. A percentage is null where the mean size is within the margin. Agreement between methods doesn't show that they're right.", "quantities": [{"quantity": "adsorption energy, in eV", "methods_and_checks": ["Plane-wave PAW DFT, with one adsorbate in a periodic slab's cell. A learned potential proposed the poses, r²SCAN+rVV10 relaxed the best, and the other functionals took its lowest structure, which they relaxed again on metals and left as it was elsewhere, so another form may be lower in them. Each value is for the lowest structure found in which the adsorbate stays whole, counted from the clean slab and the free adsorbate, and is negative for binding. A member that reacted in every start, or in effect in its lowest structure, is missing. Reactions weren't searched for and no barrier was calculated, so a member with no remark on a lower product may be only metastable too. Members can also differ in their cell, as each one's coverage shows, and unlike surfaces in their slab's thickness and in how fully they're ended."], "members": [{"member": "O", "note": "0.8 per nm²; O bonded to the surface's S at 1.57 Å, hydrogen-bonded, with 1 S–Zn bond of the slab opened, reaching below the outermost atoms; counted from a metastable form of the clean slab; its class is unchecked against measurements; its own record has a doubt. ", "r²SCAN+rVV10": -3.28, "rev-vdW-DF2": -3.52, "RPBE-D3": -3.14, "HSE06-D3": -3.06, "ωB97M-V": -3.12}, {"member": "H2O", "note": "0.8 per nm²; hydrogen-bonded; counted from a metastable form of the clean slab; its class is unchecked against measurements", "r²SCAN+rVV10": -0.51, "rev-vdW-DF2": -0.47, "RPBE-D3": -0.43, "HSE06-D3": -0.5, "ωB97M-V": -0.51}], "agreement": {"margin": 0.05, "all methods": {"on_each_member's_sign": {"agree": 2, "disagree": 0}, "on_each_pair's_order": {"agree": 1, "disagree": 0}}, "rev-vdW-DF2 against r²SCAN+rVV10": {"on_each_member's_sign": {"agree": 2, "disagree": 0}, "on_each_pair's_order": {"agree": 1, "disagree": 0}, "mean_difference": -0.1, "mean_absolute_difference_as_percent_of_the_mean_size": 7.4, "mean_absolute_difference_in_changes_between_members_as_percent_of_their_mean_size": 10.1}, "RPBE-D3 against r²SCAN+rVV10": {"on_each_member's_sign": {"agree": 2, "disagree": 0}, "on_each_pair's_order": {"agree": 1, "disagree": 0}, "mean_difference": 0.11, "mean_absolute_difference_as_percent_of_the_mean_size": 5.8, "mean_absolute_difference_in_changes_between_members_as_percent_of_their_mean_size": 2.2}, "HSE06-D3 against r²SCAN+rVV10": {"on_each_member's_sign": {"agree": 2, "disagree": 0}, "on_each_pair's_order": {"agree": 1, "disagree": 0}, "mean_difference": 0.115, "mean_absolute_difference_as_percent_of_the_mean_size": 6.1, "mean_absolute_difference_in_changes_between_members_as_percent_of_their_mean_size": 7.6}, "ωB97M-V against r²SCAN+rVV10": {"on_each_member's_sign": {"agree": 2, "disagree": 0}, "on_each_pair's_order": {"agree": 1, "disagree": 0}, "mean_difference": 0.08, "mean_absolute_difference_as_percent_of_the_mean_size": 4.2, "mean_absolute_difference_in_changes_between_members_as_percent_of_their_mean_size": 5.8}}}]}